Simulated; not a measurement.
{"material": "amorphous La₅₆Si₄₄ oxynitride with 27% N", "family": "silicate, aluminate and oxynitride glasses", "design": {"Al": 0, "Mg": 0, "Sr": 0, "La": 56, "Y": 0, "Sc": 0, "Ta": 0, "Ti": 0, "nitrogen": 27}, "nominal_atomic_percent": {"La": 22.26, "Si": 17.49, "O": 43.98, "N": 16.27}, "method": "One small cell of this glass, which a learned potential quenched from the melt. r²SCAN in the DFT code relaxed the atoms without spin, in a cell whose volume the potential had set, and HSE06 was run on the result. A gap lies between a cell's highest filled and lowest empty levels at Γ, so tail and defect states count. The formation energy is from the elements' crystals and O₂ and N₂ molecules, with no correction. The quench is many orders of magnitude faster than any real melt's, and the glass has no hydrogen or pores, so a deposited film may be denser or lighter. This composition may crystallise, unmix or lose nitrogen when it is really melted.", "check_against_measurements": "None of these values has been checked against measurements.", "atoms_in_the_cell": {"La": 17, "N": 13, "O": 34, "Si": 14}, "shows_crystalline_order": false, "formation_energy_ev_per_atom": -2.801, "r2scan_gap_ev": 2.317, "hse06_gap_ev": 3.134, "relaxation": {"converged": true, "steps": 13, "energy_change_ev": -0.169, "largest_force_left_ev_per_angstrom": 0.023}, "structure_from_the_learned_potential": {"cubic_cell_side_angstrom": 10.502, "positions_angstrom": {"La": [[3.8, 2.016, 10.047], [0.544, 4.833, 9.76], [7.53, 4.401, 3.013], [6.603, 6.411, 8.837], [3.906, 0.237, 5.312], [6.144, 10.374, 8.168], [2.042, 2.916, 6.633], [3.161, 8.055, 10.093], [9.362, 1.798, 8.95], [8.658, 4.399, 6.674], [0.785, 10.386, 1.582], [2.853, 6.954, 6.53], [10.186, 10.009, 5.815], [3.953, 5.637, 2.376], [0.158, 5.925, 3.296], [7.248, 0.913, 1.798], [6.412, 7.879, 5.068]], "N": [[9.57, 4.033, 4.462], [10.157, 1.855, 2.566], [2.306, 6.67, 3.914], [3.44, 1.175, 7.696], [3.045, 8.821, 2.131], [3.088, 1.093, 1.822], [7.204, 8.817, 2.212], [7.243, 8.593, 9.914], [10.193, 4.645, 1.455], [5.25, 4.333, 10.03], [7.332, 3.142, 1.187], [6.202, 1.637, 9.777], [6.419, 3.353, 5.205]], "O": [[3.022, 2.184, 4.441], [7.776, 3.935, 9.072], [2.79, 3.971, 8.834], [5.107, 9.782, 0.714], [6.512, 5.663, 6.531], [0.067, 3.552, 7.832], [5.953, 8.271, 7.212], [8.491, 9.029, 4.512], [2.86, 9.045, 7.703], [2.319, 10.339, 9.885], [8.343, 6.694, 3.462], [0.247, 7.88, 6.643], [5.35, 7.193, 0.683], [10.066, 8.426, 2.404], [1.721, 9.485, 4.421], [2.88, 5.689, 0.224], [8.559, 10.123, 8.187], [1.387, 6.768, 8.633], [4.032, 8.397, 4.789], [9.151, 10.484, 0.225], [0.248, 1.704, 5.269], [10.089, 8.409, 9.393], [9.272, 6.249, 8.193], [4.43, 3.41, 2.492], [4.153, 6.368, 8.583], [0.698, 2.458, 0.159], [3.974, 4.723, 6.071], [1.873, 3.476, 2.413], [8.204, 1.609, 4.266], [0.819, 0.513, 7.753], [8.164, 2.018, 6.844], [6.203, 0.59, 5.839], [5.599, 5.677, 4.156], [5.129, 0.091, 3.206]], "Si": [[10.445, 7.384, 8.142], [2.676, 8.314, 3.737], [0.378, 3.105, 1.665], [8.57, 8.287, 3.024], [8.736, 9.326, 9.625], [2.301, 0.008, 8.23], [5.517, 4.724, 5.55], [3.151, 2.476, 2.839], [4.08, 10.2, 2.035], [9.776, 2.373, 4.149], [6.638, 3.288, 10.137], [7.151, 1.895, 5.559], [3.837, 5.039, 9.511], [6.315, 8.503, 0.842]]}}, "structure_relaxed_by_dft": {"cubic_cell_side_angstrom": 10.502, "positions_angstrom": {"La": [[3.815, 2.031, 10.087], [0.546, 4.841, 9.77], [7.465, 4.41, 3.029], [6.579, 6.473, 8.804], [3.935, 0.161, 5.366], [6.226, 10.462, 8.15], [2.05, 2.862, 6.664], [3.176, 8.035, 10.085], [9.426, 1.827, 8.94], [8.61, 4.397, 6.695], [0.802, 10.413, 1.575], [2.823, 6.948, 6.506], [10.17, 10.012, 5.807], [3.828, 5.525, 2.424], [0.063, 5.979, 3.33], [7.234, 0.968, 1.701], [6.378, 7.874, 5.06]], "N": [[9.532, 4.057, 4.479], [10.224, 1.881, 2.593], [2.247, 6.642, 3.939], [3.508, 1.167, 7.77], [3.04, 8.747, 2.13], [3.11, 1.033, 1.83], [7.167, 8.832, 2.186], [7.27, 8.67, 9.885], [10.336, 4.677, 1.476], [5.252, 4.308, 9.969], [7.413, 3.205, 1.159], [6.223, 1.641, 9.851], [6.428, 3.388, 5.266]], "O": [[3.057, 2.091, 4.468], [7.779, 3.918, 9.031], [2.774, 3.974, 8.815], [5.079, 9.761, 0.704], [6.454, 5.722, 6.501], [0.081, 3.551, 7.814], [5.902, 8.332, 7.225], [8.442, 9.043, 4.52], [2.836, 9.056, 7.667], [2.271, 10.291, 9.884], [8.245, 6.728, 3.467], [0.191, 7.866, 6.652], [5.404, 7.185, 0.567], [10.017, 8.456, 2.428], [1.705, 9.46, 4.427], [2.904, 5.682, 0.214], [8.652, 10.134, 8.157], [1.376, 6.777, 8.631], [3.996, 8.345, 4.795], [9.194, 0.03, 0.192], [0.213, 1.718, 5.288], [10.113, 8.425, 9.41], [9.249, 6.27, 8.253], [4.521, 3.315, 2.54], [4.131, 6.359, 8.552], [0.753, 2.456, 0.188], [3.928, 4.714, 6.06], [1.993, 3.447, 2.416], [8.177, 1.66, 4.227], [0.89, 0.566, 7.706], [8.142, 1.985, 6.846], [6.218, 0.593, 5.8], [5.521, 5.667, 4.136], [5.094, 10.496, 3.252]], "Si": [[10.429, 7.384, 8.163], [2.641, 8.273, 3.739], [0.466, 3.125, 1.695], [8.511, 8.316, 3.025], [8.78, 9.364, 9.611], [2.335, 0.014, 8.242], [5.472, 4.742, 5.548], [3.225, 2.394, 2.874], [4.077, 10.133, 2.053], [9.767, 2.403, 4.156], [6.669, 3.302, 10.128], [7.147, 1.904, 5.543], [3.839, 5.029, 9.48], [6.321, 8.519, 0.801]]}}, "run_times": ["a learned potential's quench at 7 K/ps in LAMMPS, 4 melts to a run, 4 runs (400 atoms): 4,468 to 5,013 s each on 4 vCPUs (AMD EPYC).", "a learned potential's quench of 6 small cells in LAMMPS (78 atoms): 268 s on 4 vCPUs (AMD EPYC).", "r²SCAN relaxation, 6 runs (78 to 83 atoms): 42 to 89 s each on 16 vCPUs (AMD EPYC, Intel Xeon).", "r²SCAN single point, 6 runs (78 to 83 atoms): 6 to 15 s each on 16 vCPUs (AMD EPYC, Intel Xeon).", "HSE06 single point, 6 runs (78 to 83 atoms): 21 to 27 s each on 16 vCPUs (AMD EPYC)."]}